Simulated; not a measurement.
{"formula": "Ba2RhOF6", "space_group": "Cc", "property": "magnetic ground state among collinear orders", "method": {"name": "r²SCAN", "program": "dft", "known_error": "On insulators without a U in our tests, it told rightly whether a magnet has a net moment or is an antiferromagnet in 124 of 135, missed measured ordered moments by 0.4 μB on average, and gave an order to 9 of 22 that really have none. Its competing phases and elements may have used one too. Put on one zero, their energies agreed within 0.13 meV per atom in nine of ten, but about one magnetic run in fifty ended in another state."}, "notes": ["The moments are spins alone, and a site's is that within a sphere whose radius is about 0.4 of its atom's shortest bond."], "caution": "Some of these results are doubtful; see the notes after them.", "values": {"magnetic_order": "antiferromagnetic", "kind_of_order_is_decided_in_this_method": true, "net_moment_μB_per_formula_unit": 0.0, "site_moments_μB": {"Rh": [0.04, -0.04], "O": [0.23, -0.23]}, "list_of_orders": [{"order": "the ground state's order (spins opposed in all of the O–O pairs at 3.77 Å and all at 5.73 Å)", "energy_meV_per_magnetic_atom": -23}, {"order": "spins opposed in all of the O–O pairs at 3.77 Å and none at 5.73 Å", "energy_meV_per_magnetic_atom": -22}, {"order": "spins opposed in none of the O–O pairs at 3.77 Å, all at 5.73 Å and all of the O–Rh pairs at 6.31 Å (0.2 μB on Rh)", "energy_meV_per_magnetic_atom": -0.1}, {"order": "parallel spins (0.2 μB on Rh)", "energy_meV_per_magnetic_atom": 0}]}, "structure": {"cell": {"a": 11.445, "b": 9.377, "c": 7.035, "beta": 125.48}, "sites": [["Ba", "4a", 0, 0.1208, 0], ["Ba", "4a", 0.2022, 0.3291, 0.6559], ["Rh", "4a", 0.3762, 0.003, 0.5402], ["O", "4a", 0.368, 0.0738, 0.783], ["F", "4a", 0.0026, 0.1479, 0.3754], ["F", "4a", 0.0635, 0.4082, 0.1753], ["F", "4a", 0.1863, 0.089, 0.8893], ["F", "4a", 0.2796, 0.185, 0.3779], ["F", "4a", 0.318, 0.4619, 0.0504], ["F", "4a", 0.4762, 0.1721, 0.2089]], "relaxed_in": "r²SCAN", "starting_structure": "a guess, made by putting other elements into another crystal's structure, and relaxing or resizing it with learned potentials"}, "ground_state": {"method": "r²SCAN", "program": "dft", "energy_above_hull_meV_per_atom": 3}, "notes_on_the_results": {"notes": ["By their coarse meshes of k-points, the list's energies can be several meV off.", "Spins are opposed in all of the O–O pairs at 3.78 Å. The spins form alternating (001) layers, 2.9 Å apart.", "This is the lowest state found from nine collinear starts. The list's distances and energies, per O, are from rougher runs with fewer k-points, on the structure relaxed from parallel spins. With the two compared states relaxed and with the full k-points, this state lies 24 meV per O below parallel spins. The list leaves out further states, from +13.0 up. In the list, the state at 0 is a metal.", "In r²SCAN, a gap as narrow as this crystal's is often half the real one, or less."]}}